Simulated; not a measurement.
{"formula": "Y4CuAt5", "space_group": "C2/m", "property": "orbital make-up of the electronic states", "method": {"name": "r²SCAN+rVV10, with Löwdin's projections of the states", "program": "our DFT code", "known_error": "In our tests on 61 crystals, our DFT code and VASP agreed within 0.05 eV on a centre and 1 point on a share nine times in ten, but another choice of orbitals often changes a share by 10 to 60% of itself, and typically moves a centre by 0.1 eV, or by 0.3 for an early metal's d and 0.7 for a metal's p."}, "notes": ["Our DFT code projects the states on free atoms' orbitals, made orthogonal by Löwdin's method, and our own script averages over energy, so counts and shares are approximate.", "A shell's centre is the mean energy of the middle 80% of its filled states, over all its element's atoms, and its marks are the means around their 10% and 90% points. Its count includes its share of the bonds, so a formally empty shell has one too.", "Energies are from the Fermi level, and states are counted down to −12 eV, or −17 for Y 4d and At 6p. A shell may have gaps between its marks, so its centre is a mean and needn't be a level. Weight in a distant band can pull a mark far out, and the centre too.", "Densities of states are of both spins, and are converged to about 5%, except beside narrow peaks and in dips. Those at the Fermi level are averaged over about 0.1 eV, so beside a steep edge they take in its tail.", "The rest of the states lies in shells that aren't named, such as most elements' outer s, or in no orbital, as between the atoms. Most metals' empty p shells aren't projected on, so their neighbours' counts and shares take in part of that weight.", "The d shell of Y is wide enough to take in part of the neighbours' states, so its weight in the filled states and at the Fermi level can be too high.", "These states are calculated without spin–orbit coupling, which would split At 6p.", "The remaining notes are on the crystal's structure and ground state.", "Nearly all the compounds of At from which the hull is built are copies of like elements' compounds, so a missing competing phase is likelier than usual.", "Spin–orbit coupling, left out unless a result names it, is strong in At. In our r²SCAN tests it raised four astatides' formation energies by 0.2 eV per At atom, lowered KAtF₄'s by as much, and narrowed the astatides' gaps by up to 0.9 eV."], "values": {"filled_shells": {"Y 4d": {"electrons_per_atom": 2.1, "centre_eV": -2.36, "lower_mark_eV": -6.7, "upper_mark_eV": -0.3}, "Cu 3d": {"electrons_per_atom": 9.6, "centre_eV": -3.65, "lower_mark_eV": -3.8, "upper_mark_eV": -3.4}, "At 6p": {"electrons_per_atom": 5.3, "centre_eV": -4.34, "lower_mark_eV": -5.6, "upper_mark_eV": -3.1}}, "states_at_the_fermi_level_per_eV_per_atom": 0.32, "mean_states_per_eV_per_atom_in_ranges_from_the_fermi_level": {"−1.5 to 0 eV": 0.4, "−0.3 to 0 eV": 0.39, "0 to 0.3 eV": 0.31, "0 to 1.5 eV": 0.53}, "shares_at_the_fermi_level_percent": {"Y 4d": 85, "Cu 3d": 6, "At 6p": 3, "the rest": 6}, "states_at_the_fermi_level_per_eV_per_atom_of_its_element": {"Y 4d": 0.68, "Cu 3d": 0.2, "At 6p": 0.021}}, "structure": {"cell": {"a": 19.377, "b": 4.156, "c": 8.947, "beta": 103.01}, "sites": [["Y", "4i", 0.141, 0, 0.0721], ["Y", "4i", 0.4994, 0, 0.7959], ["Cu", "2a", 0, 0, 0], ["At", "2c", 0, 0, 0.5], ["At", "4i", 0.3244, 0, 0.1797], ["At", "4i", 0.3299, 0, 0.6487]], "relaxed_in": "r²SCAN+rVV10", "starting_structure": "a guess, made by putting other elements into another crystal's structure, with its cell estimated from like compounds, by learned potentials and a fit to DFT's volumes"}, "ground_state": {"method": "r²SCAN+rVV10", "program": "our DFT code", "energy_above_hull_meV_per_atom": 0, "magnetic_order": "none"}, "notes_on_the_results": {"notes": ["Within 1.5 eV of the Fermi level the density of states, per eV and atom and averaged over about 0.1 eV, is highest (1.31) at the upper end of that range. Unaveraged, it is under 0.002, as in a gap or a very light band, from about −2.59 to −1.49 eV."]}, "run_times": {"this_property": ["Our DFT code, r²SCAN+rVV10 single point with density of states (10 atoms, 324 k-points, 2,048-point k-mesh for the density of states): 2.7 min on 16 vCPUs (Intel Xeon)."]}}